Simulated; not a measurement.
{"formula": "Pt5Bi2", "space_group": "C2/c", "property": "plasma frequency and Fermi velocity", "method": {"name": "r²SCAN", "program": "The DFT code and BoltzTraP2 26.3.1", "known_error": "In our tests on 28 metals, its plasma frequencies missed the measured ones by 13% in the median and were mostly too high, most of all in the magnets Fe and FeSn, at 1.7 and 2.6 times the measured."}, "notes": ["BoltzTraP2 interpolated the bands from 4460 irreducible k-points. The sums over the Fermi surface are at 300 K, without spin–orbit coupling. The plasma frequency is Drude's, unscreened. All electrons are taken to have one mean free path λ, which isn't calculated. Correlations that make electrons heavier are left out."], "values": {"plasma_frequency_eV": 3.44, "rms_fermi_velocity_1e5_m_per_s": 3.99, "resistivity_times_mean_free_path_1e-16_ohm_m2": 18.4, "lowest_plasma_frequency_eV": 2.99, "highest_plasma_frequency_eV": 3.89, "resistivity_times_mean_free_path_along_best_axis_1e-16_ohm_m2": 15.4, "resistivity_times_mean_free_path_along_worst_axis_1e-16_ohm_m2": 22.4}, "structure": {"cell": {"a": 11.814, "b": 6.51, "c": 7.351, "beta": 102.05}, "sites": [["Pt", "4e", 0, 0.1167, 0.25], ["Pt", "8f", 0.1076, 0.2002, 0.6071], ["Pt", "8f", 0.1289, 0.2021, 0.9789], ["Bi", "8f", 0.1673, 0.4291, 0.3136]], "relaxed_in": "r²SCAN", "starting_structure": "a guess, made by putting other elements into another crystal's structure, and relaxing or resizing it with learned potentials"}, "ground_state": {"method": "r²SCAN", "program": "dft", "energy_above_hull_meV_per_atom": 59, "magnetic_order": "none"}, "notes_on_the_results": {"notes": ["The plasma frequency is 3.89 eV along b, 3.40 at 17° from [101] and 2.99 at 10° from [10−1], with a root mean square of 3.44. On their own k-mesh, these sums have 0.56 states per eV and atom at the Fermi level.", "The resistivity times λ is 15.4 × 10⁻¹⁶ Ω m² along b, 18.6 at 23° from [101] and 22.4 at 4° from [10−1], with a harmonic mean of 18.4."]}, "run_times": {"this_property": ["r²SCAN single point with band energies, 15 runs (14 atoms, 180 k-points): from 26 s (bands at 226 k-points) to 92 s (bands at 743 k-points) on 16 vCPUs, summing to 16 min.", "BoltzTraP2, band interpolation and Boltzmann transport, 4 runs (14 atoms, 7 bands): from 4 s (82 irreducible k-points) to 14 s (1,581 irreducible k-points) on 4 vCPUs (Intel Xeon), summing to 28 s.", "BoltzTraP2, band interpolation and Boltzmann transport (14 atoms, 7 bands, 4,460 irreducible k-points): 45 s on 32 vCPUs (Intel Xeon).", "Together these used 4.8 vCPU-hours."]}}